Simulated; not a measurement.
{"series": "Wet etching of WO₂(OH)–OWO₂OH by HF", "what_changes": "the number of explicit waters", "about": "These values are gathered from the members' own records, and the series may have further members that aren't given here. A pair of members is compared in the methods that have both. The methods disagree on it if two put it in opposite orders, each by more than any stated margin, and it's otherwise too close to tell if one is within that margin. Signs are counted likewise. A percentage is null where the mean size is within the margin. Agreement between methods doesn't show that they're right.", "quantities": [{"quantity": "the free-energy barrier at 25 °C, in kJ/mol, as the largest rise from the separate reactants, their complex or an intermediate", "methods_and_checks": ["Each cluster is a free molecule, whose name gives the bond that breaks after a dash, or as atoms 1 and 2 of its SMILES, and one step's rate isn't a film's etch rate. The functionals' values are def2-TZVPD single points by PySCF 2.15.1, in SMD water unless another continuum is named, on B3LYP-D4's structures, which a learned potential proposed, and with B3LYP-D4's vibrations. Any CCSD(T) is Psi4 1.11's DLPNO, with MP2's correction to the basis limit and ωB97M-V's solvation. The separate reactants are the cluster alone, and the etchant with its waters, each at 1 mol/L but for water, which is pure. Every method's barrier is along the path whose top is the lowest found by ωB97M-V, though it may start from a minimum beside that path, and every method's highest free energy is on that same path, which needn't be the lowest by the other methods. These calculations missed their check against measurements. ωB97M-V's barriers are 13 kJ/mol (17%) off on average for molecules in water, and order 49 of 53 clearly different pairs rightly, but its differences are about as far off as the measured ones are large. Against films' etch rates it's 27 kJ/mol (30%) off for Si, Ge and their compounds, and 44 (54%) too low for metals' oxides. It orders only 24 of 35 clear pairs of films rightly, and wrongly makes nitride faster than silica in dilute HF, and Ge slower than Si in H₂O₂.", "A metal starts with at most four neighbours here, fewer than it has in many solids, and so may react far more easily than its film. Its levels include its uptake of water, which is taken to be fast, so they aren't like for like with a nonmetal's. It can take up only the case's own few waters, which it shares with any second metal, so it may still have too few."], "members": [{"member": "no further water molecules", "note": "Binding first.", "ωB97M-V": 42.8, "PBE0-D3(BJ)": 43.5, "r²SCAN-D4": 43.9, "LC-ωPBE-D3(BJ)": 46.5, "ωB97M-V in C-PCM": 51.2}, {"member": "1 further water molecule", "note": "Binding first. Its record lists a doubt.", "ωB97M-V": 50.0, "PBE0-D3(BJ)": 47.9, "r²SCAN-D4": 48.5, "LC-ωPBE-D3(BJ)": 51.7, "ωB97M-V in C-PCM": 49.4}, {"member": "2 further water molecules", "note": "Binding first. Its record lists a doubt.", "ωB97M-V": 46.0, "PBE0-D3(BJ)": 48.5, "r²SCAN-D4": 47.1, "LC-ωPBE-D3(BJ)": 45.7, "ωB97M-V in C-PCM": 50.1}, {"member": "3 further water molecules", "note": "Binding first.", "ωB97M-V": 56.7, "PBE0-D3(BJ)": 44.2, "r²SCAN-D4": 45.3, "LC-ωPBE-D3(BJ)": 51.8, "CCSD(T)": 63.6, "ωB97M-V in C-PCM": 73.4}, {"member": "4 further water molecules", "note": "Binding first.", "ωB97M-V": 56.6, "PBE0-D3(BJ)": 50.4, "r²SCAN-D4": 53.3, "LC-ωPBE-D3(BJ)": 55.2, "ωB97M-V in C-PCM": 57.5}, {"member": "6 further water molecules", "note": "Binding first. Its record lists a doubt.", "ωB97M-V": 62.4, "PBE0-D3(BJ)": 52.2, "r²SCAN-D4": 54.0, "LC-ωPBE-D3(BJ)": 61.7, "ωB97M-V in C-PCM": 72.4}], "agreement": {"margin": 4.0, "all methods": {"on_each_member's_sign": {"agree": 6, "disagree": 0}, "on_each_pair's_order": {"agree": 3, "disagree": 2, "too_close_to_tell": 10}}, "PBE0-D3(BJ) against ωB97M-V": {"on_each_member's_sign": {"agree": 6, "disagree": 0}, "on_each_pair's_order": {"agree": 5, "disagree": 1, "too_close_to_tell": 9}, "mean_difference": -4.63, "mean_absolute_difference_as_percent_of_the_mean_size": 10.9, "mean_absolute_difference_in_changes_between_members_as_percent_of_their_mean_size": 81.8}, "r²SCAN-D4 against ωB97M-V": {"on_each_member's_sign": {"agree": 6, "disagree": 0}, "on_each_pair's_order": {"agree": 8, "disagree": 0, "too_close_to_tell": 7}, "mean_difference": -3.73, "mean_absolute_difference_as_percent_of_the_mean_size": 8.5, "mean_absolute_difference_in_changes_between_members_as_percent_of_their_mean_size": 67.9}, "LC-ωPBE-D3(BJ) against ωB97M-V": {"on_each_member's_sign": {"agree": 6, "disagree": 0}, "on_each_pair's_order": {"agree": 10, "disagree": 0, "too_close_to_tell": 5}, "mean_difference": -0.317, "mean_absolute_difference_as_percent_of_the_mean_size": 4.0, "mean_absolute_difference_in_changes_between_members_as_percent_of_their_mean_size": 38.6}, "ωB97M-V in C-PCM against ωB97M-V": {"on_each_member's_sign": {"agree": 6, "disagree": 0}, "on_each_pair's_order": {"agree": 10, "disagree": 0, "too_close_to_tell": 5}, "mean_difference": 6.58, "mean_absolute_difference_as_percent_of_the_mean_size": 12.9, "mean_absolute_difference_in_changes_between_members_as_percent_of_their_mean_size": 86.4}}}, {"quantity": "the path's highest free energy above the separate reactants at 25 °C, in kJ/mol", "methods_and_checks": ["Each cluster is a free molecule, whose name gives the bond that breaks after a dash, or as atoms 1 and 2 of its SMILES, and one step's rate isn't a film's etch rate. The functionals' values are def2-TZVPD single points by PySCF 2.15.1, in SMD water unless another continuum is named, on B3LYP-D4's structures, which a learned potential proposed, and with B3LYP-D4's vibrations. Any CCSD(T) is Psi4 1.11's DLPNO, with MP2's correction to the basis limit and ωB97M-V's solvation. The separate reactants are the cluster alone, and the etchant with its waters, each at 1 mol/L but for water, which is pure. Every method's barrier is along the path whose top is the lowest found by ωB97M-V, though it may start from a minimum beside that path, and every method's highest free energy is on that same path, which needn't be the lowest by the other methods. These calculations missed their check against measurements. ωB97M-V's barriers are 13 kJ/mol (17%) off on average for molecules in water, and order 49 of 53 clearly different pairs rightly, but its differences are about as far off as the measured ones are large. Against films' etch rates it's 27 kJ/mol (30%) off for Si, Ge and their compounds, and 44 (54%) too low for metals' oxides. It orders only 24 of 35 clear pairs of films rightly, and wrongly makes nitride faster than silica in dilute HF, and Ge slower than Si in H₂O₂.", "A metal starts with at most four neighbours here, fewer than it has in many solids, and so may react far more easily than its film. Its levels include its uptake of water, which is taken to be fast, so they aren't like for like with a nonmetal's. It can take up only the case's own few waters, which it shares with any second metal, so it may still have too few."], "members": [{"member": "no further water molecules", "ωB97M-V": 21.9, "PBE0-D3(BJ)": 21.3, "r²SCAN-D4": 6.6, "LC-ωPBE-D3(BJ)": 21.8, "ωB97M-V in C-PCM": 19.3}, {"member": "1 further water molecule", "ωB97M-V": 21.2, "PBE0-D3(BJ)": 25.9, "r²SCAN-D4": 8.2, "LC-ωPBE-D3(BJ)": 22.4, "ωB97M-V in C-PCM": 26.6}, {"member": "2 further water molecules", "ωB97M-V": 2.4, "PBE0-D3(BJ)": 15.1, "r²SCAN-D4": -1.1, "LC-ωPBE-D3(BJ)": 4.4, "ωB97M-V in C-PCM": -12.3}, {"member": "3 further water molecules", "ωB97M-V": -6.9, "PBE0-D3(BJ)": 3.2, "r²SCAN-D4": -19.2, "LC-ωPBE-D3(BJ)": -11.2, "CCSD(T)": 2.2, "ωB97M-V in C-PCM": -24.6}, {"member": "4 further water molecules", "ωB97M-V": -16.1, "PBE0-D3(BJ)": 2.3, "r²SCAN-D4": -20.3, "LC-ωPBE-D3(BJ)": -15.5, "ωB97M-V in C-PCM": -48.4}, {"member": "6 further water molecules", "ωB97M-V": -28.8, "PBE0-D3(BJ)": -12.2, "r²SCAN-D4": -35.4, "LC-ωPBE-D3(BJ)": -26.8, "ωB97M-V in C-PCM": -59.0}], "agreement": {"margin": 4.0, "all methods": {"on_each_member's_sign": {"agree": 3, "disagree": 1, "too_close_to_tell": 2}, "on_each_pair's_order": {"agree": 13, "disagree": 0, "too_close_to_tell": 2}}, "PBE0-D3(BJ) against ωB97M-V": {"on_each_member's_sign": {"agree": 3, "disagree": 0, "too_close_to_tell": 3}, "on_each_pair's_order": {"agree": 13, "disagree": 0, "too_close_to_tell": 2}, "mean_difference": 10.3, "mean_absolute_difference_as_percent_of_the_mean_size": 64.9, "mean_absolute_difference_in_changes_between_members_as_percent_of_their_mean_size": 35.6}, "r²SCAN-D4 against ωB97M-V": {"on_each_member's_sign": {"agree": 5, "disagree": 0, "too_close_to_tell": 1}, "on_each_pair's_order": {"agree": 13, "disagree": 0, "too_close_to_tell": 2}, "mean_difference": -9.15, "mean_absolute_difference_as_percent_of_the_mean_size": 56.4, "mean_absolute_difference_in_changes_between_members_as_percent_of_their_mean_size": 24.3}, "LC-ωPBE-D3(BJ) against ωB97M-V": {"on_each_member's_sign": {"agree": 5, "disagree": 0, "too_close_to_tell": 1}, "on_each_pair's_order": {"agree": 14, "disagree": 0, "too_close_to_tell": 1}, "mean_difference": 0.233, "mean_absolute_difference_as_percent_of_the_mean_size": 10.5, "mean_absolute_difference_in_changes_between_members_as_percent_of_their_mean_size": 10.2}, "ωB97M-V in C-PCM against ωB97M-V": {"on_each_member's_sign": {"agree": 5, "disagree": 0, "too_close_to_tell": 1}, "on_each_pair's_order": {"agree": 14, "disagree": 0, "too_close_to_tell": 1}, "mean_difference": -15.3, "mean_absolute_difference_as_percent_of_the_mean_size": 105.8, "mean_absolute_difference_in_changes_between_members_as_percent_of_their_mean_size": 73.2}}}]}